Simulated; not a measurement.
{"formula": "Bi2Ta3Se6", "space_group": "P6_3/mcm", "property": "orbital make-up of the electronic states", "method": {"name": "r²SCAN+rVV10, with Löwdin's projections of the states", "program": "our DFT code", "known_error": "In our tests on 61 crystals, our DFT code and VASP agreed within 0.05 eV on a centre and 1 point on a share nine times in ten, but another choice of orbitals often changes a share by 10 to 60% of itself, and typically moves a centre by 0.1 eV, or by 0.3 for an early metal's d and 0.7 for a metal's p."}, "notes": ["Our DFT code projects the states on free atoms' orbitals, made orthogonal by Löwdin's method, and our own script averages over energy, so counts and shares are approximate.", "A shell's centre is the mean energy of the middle 80% of its filled states, over all its element's atoms, and its marks are the means around their 10% and 90% points. Its count includes its share of the bonds, so a formally empty shell has one too.", "Energies are from the Fermi level, and states are counted down to −17 eV. A shell may have gaps between its marks, so its centre is a mean and needn't be a level. Weight in a distant band can pull a mark far out, and the centre too.", "Densities of states are of both spins, and are converged to about 5%, except beside narrow peaks and in dips. Those at the Fermi level are averaged over about 0.1 eV, so beside a steep edge they take in its tail.", "The rest of the states lies in shells that aren't named, such as most elements' outer s, or in no orbital, as between the atoms. Most metals' empty p shells aren't projected on, so their neighbours' counts and shares take in part of that weight.", "These states are calculated without spin–orbit coupling, which would split Bi 6p, Se 4p and Ta 5d."], "structure": {"cell": {"a": 5.922, "c": 18.197}, "sites": [["Bi", "4d", "1/3", "2/3", 0], ["Ta", "6g", 0.3235, 0, 0.25], ["Se", "4e", 0, 0, 0.1552], ["Se", "8h", "1/3", "2/3", 0.1606]], "relaxed_in": "r²SCAN+rVV10", "starting_structure": "a guess, made by putting other elements into another crystal's structure, and relaxing or resizing it with learned potentials"}, "values": {"filled_shells": {"Bi 6s": {"electrons_per_atom": 1.9, "centre_eV": -11.01, "lower_mark_eV": -12.5, "upper_mark_eV": -7.4}, "Bi 6p": {"electrons_per_atom": 2.8, "centre_eV": -2.74, "lower_mark_eV": -7.3, "upper_mark_eV": -1.0}, "Ta 5d": {"electrons_per_atom": 4.0, "centre_eV": -2.84, "lower_mark_eV": null, "upper_mark_eV": -0.3}, "Se 4p": {"electrons_per_atom": 4.4, "centre_eV": -3.63, "lower_mark_eV": -5.8, "upper_mark_eV": -1.7}}, "states_at_the_fermi_level_per_eV_per_atom": 0.35, "mean_states_per_eV_per_atom_in_ranges_from_the_fermi_level": {"−1.5 to 0 eV": 0.39, "−0.3 to 0 eV": 0.53, "0 to 0.3 eV": 0.27, "0 to 1.5 eV": 0.3}, "shares_at_the_fermi_level_percent": {"Ta 5d": 71, "Se 4p": 18, "Bi 6p": 6, "the rest": 5}, "states_at_the_fermi_level_per_eV_per_atom_of_its_element": {"Bi 6s": 0.008, "Bi 6p": 0.12, "Ta 5d": 0.9, "Se 4p": 0.11}}, "ground_state": {"method": "r²SCAN+rVV10", "program": "our DFT code", "energy_above_hull_meV_per_atom": 25, "magnetic_order": "none"}, "notes_on_the_results": {"notes": ["Part of Ta 5d lies far down, among the s bands, which pull its lower mark down to −8.7 eV, so that isn't given as a value.", "Within 1.5 eV of the Fermi level the density of states, per eV and atom and averaged over about 0.1 eV, is highest (0.70) at −0.35 eV. It stays above half of that from −0.78 to +0.03 eV. Within 1.5 eV of the Fermi level it is lowest (0.12) at −1.05 eV."]}, "run_times": {"this_property": ["Our DFT code, r²SCAN+rVV10 single point with density of states (22 atoms, 147 k-points, 676-point k-mesh for the density of states): 78 s on 16 vCPUs (Intel Xeon)."]}}